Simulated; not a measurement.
{"formula": "AgPt2S4", "space_group": "P2/m", "property": "Seebeck coefficient against doping and temperature", "of": {"carriers": "electrons"}, "method": {"name": "Boltzmann equation at a constant relaxation time, on r²SCAN's bands with spin–orbit coupling", "program": "The DFT code and BoltzTraP2 26.3.1", "known_error": "In our tests on 18 doped crystals with gaps under 1 eV in r²SCAN, it missed 76 measured coefficients by 24 μV/K in the median, and nine in ten by under 100."}, "notes": ["BoltzTraP2 interpolated the bands from 307 k-points that symmetry leaves distinct, and misses further points near the edges by about 1 meV.", "The undoped values hang on the gap, and the coefficient above all on the assumption that electrons and holes have the same relaxation time. At 300 K they hold only for a perfect crystal, since a real one's defects can outnumber so few carriers.", "Each mass is that of one parabolic band with as many electrons and the same conductivity or Seebeck coefficient. Those are of the electrons alone, and count the undoped crystal's own among them.", "The values without an axis are for grains of all orientations side by side. In so low a symmetry the axes are the conductivity's principal ones, which are found anew at each doping and temperature.", "While one sign of carrier conducts, the coefficient depends on how the relaxation time changes with energy, and not on its length. The second set of values has scattering in proportion to the density of states, which in doped crystals missed measurements by more, nearly always falling short, and sometimes had the wrong sign.", "Doping only moves the Fermi level in the static crystal's bands, which is crude at 10²¹ per cm³. Phonon drag and polarons are left out, and whether the crystal can be so doped or so heated isn't calculated.", "The remaining notes are on the crystal's structure and ground state.", "r²SCAN puts Cu's and Ag's filled d levels too high, so such a compound's gap is typically 0.6 to 1.1 eV too narrow, and can close."], "caution": "Some of these results are doubtful; see the notes after them.", "structure": {"cell": {"a": 6.291, "b": 7.149, "c": 6.822, "beta": 117.3}, "sites": [["Ag", "2m", 0.2184, 0, 0.4045], ["Pt", "1b", 0, 0.5, 0], ["Pt", "1h", 0.5, 0.5, 0.5], ["Pt", "2j", 0.5, 0.2549, 0], ["S", "2m", 0.2537, 0, 0.7862], ["S", "2n", 0.229, 0.5, 0.7966], ["S", "4o", 0.3003, 0.2805, 0.2249]], "relaxed_in": "r²SCAN", "starting_structure": "a guess, made by putting other elements into another crystal's structure, and relaxing or resizing it with learned potentials"}, "values": {"net_doping_per_cm3": [1e+18, 1e+19, 1e+20, 1e+21], "seebeck_coefficient_microvolt_per_K": {"300 K": [-433, -244, -103, -39], "600 K": [-435, -355, -183, -72], "900 K": [-210, -330, -242, -103]}, "seebeck_coefficient_with_scattering_by_density_of_states_microvolt_per_K": {"300 K": [-360, -173, -45, -2], "600 K": [-389, -267, -99, -2], "900 K": [-199, -261, -147, -16]}, "seebeck_coefficient_by_axis_microvolt_per_K": {"best conducting": {"300 K": [-430, -241, -107, -43], "600 K": [-493, -364, -191, -76], "900 K": [-292, -380, -252, -104]}, "second": {"300 K": [-436, -247, -100, -35], "600 K": [-483, -352, -179, -68], "900 K": [-315, -364, -239, -100]}, "third": {"300 K": [-432, -243, -99, -33], "600 K": [-259, -343, -171, -72], "900 K": [11, -182, -228, -105]}}, "conductivity_over_relaxation_time_1e18_per_ohm_m_s": {"300 K": [0.077, 0.76, 6.8, 44], "600 K": [0.088, 0.66, 6.1, 41], "900 K": [0.47, 0.75, 5.2, 37]}, "conductivity_over_relaxation_time_by_axis_1e18_per_ohm_m_s": {"best conducting": {"300 K": [0.095, 0.93, 8.2, 62], "600 K": [0.1, 0.8, 7.6, 57], "900 K": [0.52, 0.91, 6.7, 51]}, "second": {"300 K": [0.09, 0.89, 8.0, 50], "600 K": [0.1, 0.78, 7.1, 46], "900 K": [0.48, 0.84, 6.0, 41]}, "third": {"300 K": [0.047, 0.46, 4.1, 20], "600 K": [0.061, 0.39, 3.5, 19], "900 K": [0.42, 0.5, 2.9, 18]}}, "undoped_seebeck_coefficient_microvolt_per_K": {"300 K": -350, "600 K": -204, "900 K": -183}, "undoped_seebeck_coefficient_with_scattering_by_density_of_states_microvolt_per_K": {"300 K": -578, "600 K": -267, "900 K": -182}, "undoped_seebeck_coefficient_by_axis_microvolt_per_K": {"best conducting": {"300 K": -16, "600 K": -69, "900 K": -226}, "second": {"300 K": -672, "600 K": -379, "900 K": -298}, "third": {"300 K": -390, "600 K": -177, "900 K": -8}}, "undoped_conductivity_over_relaxation_time_1e18_per_ohm_m_s": {"300 K": 0.00017, "600 K": 0.051, "900 K": 0.45}, "undoped_conductivity_over_relaxation_time_by_axis_1e18_per_ohm_m_s": {"best conducting": {"300 K": 0.00018, "600 K": 0.055, "900 K": 0.49}, "second": {"300 K": 0.00017, "600 K": 0.05, "900 K": 0.45}, "third": {"300 K": 0.00016, "600 K": 0.048, "900 K": 0.42}}, "undoped_carriers_of_each_sign_per_cm3": {"300 K": 1500000000000000.0, "600 K": 5.2e+17, "900 K": 5.7e+18}, "fermi_level_above_the_conduction_band_bottom_eV": {"300 K": [-0.06, 0.0, 0.11, 0.33], "600 K": [-0.18, -0.07, 0.07, 0.31], "900 K": [-0.21, -0.16, 0.02, 0.28]}, "conductivity_mass_in_electron_masses": {"300 K": [0.36, 0.37, 0.42, 0.64], "600 K": [0.42, 0.43, 0.46, 0.69], "900 K": [0.51, 0.51, 0.54, 0.77]}, "seebeck_mass_in_electron_masses": {"300 K": [0.62, 0.65, 0.8, 1.3], "600 K": [0.79, 0.8, 0.89, 1.2], "900 K": [0.94, 0.95, 1.0, 1.2]}, "highest_power_factor_over_relaxation_time_1e10_W_per_m_K2_s": {"300 K": 7.1, "600 K": 24, "900 K": 41}, "doping_at_that_power_factor_per_cm3": {"300 K": 1e+20, "600 K": 4e+20, "900 K": 5e+20}, "seebeck_coefficient_at_that_power_factor_microvolt_per_K": {"300 K": -94, "600 K": -104, "900 K": -137}, "with_a_coefficient_of_at_least_100_microvolt_per_K": {"highest_power_factor_over_relaxation_time_1e10_W_per_m_K2_s": {"300 K": 7.1}, "doping_at_that_power_factor_per_cm3": {"300 K": 1e+20}, "seebeck_coefficient_at_that_power_factor_microvolt_per_K": {"300 K": -101}}, "gap_of_these_bands_eV": 0.48}, "ground_state": {"method": "r²SCAN", "program": "dft", "energy_above_hull_meV_per_atom": 0, "magnetic_order": "none"}, "notes_on_the_results": {"notes": ["The undoped crystal's own electrons and holes change the coefficient by 10 μV/K or more up to 10¹⁸ per cm³ at 600 K and up to 10¹⁹ at 900 K, and the second set's often at heavier doping and lower temperature too. Those values hang on the gap, and on giving electrons and holes the same relaxation time. r²SCAN usually makes a gap too narrow. HSE06 gives these bands a gap of 1.12 eV.", "The bands have a gap of 0.48 eV, against a gap of 0.44 eV without spin–orbit coupling.", "Within 0.3 eV of their bottom, the conduction bands have minima at a point near k = (0.29, 0.5, 0.25) (2 valleys), at the zone-boundary point k = (0.5, 0, −0.5) (one valley, 0.07 eV higher) and at a point near k = (0.29, 0.5, 0.23) (2 valleys, 0.27 eV higher). Here k is in the reciprocal axes of the conventional cell. Valleys with a barrier of under 15 meV between them count as one.", "The highest power factor is sought among the dopings of 10¹⁷ to 10²¹ per cm³ that give the coefficient the carriers' own sign, and leave the Fermi level within 0.5 eV of the gap. At 300 K its coefficient is under 100 μV/K in size, so the carriers' own conduction of heat would leave a poor thermoelectric."]}, "run_times": {"this_property": ["r²SCAN+SOC single point with band energies, 3 runs (14 atoms, 72 k-points): from 37 s (bands at 52 k-points) to 1.7 min (bands at 142 k-points) on 16 vCPUs (Intel Xeon), summing to 3.5 min.", "BoltzTraP2, band interpolation and Boltzmann transport (14 atoms, 11 bands, 307 irreducible k-points): 7 s on 4 vCPUs (AMD EPYC).", "BoltzTraP2, band interpolation and search for valleys (14 atoms, 11 bands, 307 irreducible k-points): 3 s on 4 vCPUs (AMD EPYC).", "Together these used 57 vCPU-minutes."]}}